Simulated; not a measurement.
{"formula": "Ba4RhIr2O10", "space_group": "Cmc2_1", "property": "orbital make-up of the electronic states", "method": {"name": "r²SCAN, with Löwdin's projections of the states", "program": "our DFT code", "known_error": "In our tests on 61 crystals, our DFT code and VASP agreed within 0.05 eV on a centre and 1 point on a share nine times in ten, but another choice of orbitals often changes a share by 10 to 60% of itself, and typically moves a centre by 0.1 eV, or by 0.3 for an early metal's d and 0.7 for a metal's p."}, "notes": ["Our DFT code projects the states on free atoms' orbitals, made orthogonal by Löwdin's method, and our own script averages over energy, so counts and shares are approximate.", "A shell's centre is the mean energy of the middle 80% of its filled states, over all its element's atoms, and its marks are the means around their 10% and 90% points. Its count includes its share of the bonds, so a formally empty shell has one too.", "What a shell has below the lowest energy that is counted, as in the 2s bands of N, O and F, is left out, so its count can be short.", "Energies are from the valence-band top, and states are counted down to −12 eV, or −17 for Ba 5p. A shell may have gaps between its marks, so its centre is a mean and needn't be a level. Weight in a distant band can pull a mark far out, and the centre too.", "The shares of the highest filled and the lowest empty state are means over any states that are degenerate with them. Those within 0.3 eV can differ, since a flatter band nearby can outweigh that state.", "The rest of the states lies in shells that aren't named, such as most elements' outer s, or in no orbital, as between the atoms. Most metals' empty p shells aren't projected on, so their neighbours' counts and shares take in part of that weight.", "The empty d shell of Ba is projected on for the shares, and not for the counts.", "The d shell of Ba is wide enough to take in part of the neighbours' states, so its weight in the filled states can be too high.", "These states are calculated without spin–orbit coupling, which would split Ba 5p and Ir 5d, and could mix or swap the make-up of the band edges.", "The remaining notes are on the crystal's structure and ground state.", "The ground state's band edges weren't searched for again with spin–orbit coupling, so its gap with that may be too wide. The ground state's two gaps alone don't show whether spin–orbit coupling has inverted the bands.", "The magnetic orders were compared without spin–orbit coupling, which is strong on Ir, and can change which is lowest.", "r²SCAN can choose the wrong magnetic order, or give one to a crystal that really has none."], "caution": "The crystal's structure or ground state is in some doubt; see the notes after the results.", "values": {"filled_shells": {"Ba 5p": {"electrons_per_atom": 5.9, "centre_eV": -11.94, "lower_mark_eV": -12.3, "upper_mark_eV": -10.7}, "Rh 4d": {"electrons_per_atom": 7.1, "centre_eV": -3.21, "lower_mark_eV": -6.3, "upper_mark_eV": -0.3}, "Ir 5d": {"electrons_per_atom": 6.6, "centre_eV": -4.12, "lower_mark_eV": -7.1, "upper_mark_eV": -0.3}, "O 2p": {"electrons_per_atom": 5.0, "centre_eV": -3.6, "lower_mark_eV": -6.4, "upper_mark_eV": -1.0}}, "shares_within_0.3_eV_of_the_valence_band_top_percent": {"O 2p": 45, "Ir 5d": 30, "Rh 4d": 20, "Ba 5d": 3, "the rest": 2}, "shares_within_0.3_eV_of_the_conduction_band_bottom_percent": {"Ir 5d": 44, "O 2p": 41, "Rh 4d": 9, "Ba 5d": 4, "the rest": 2}, "shares_of_the_highest_filled_state_percent": {"O 2p": 42, "Ir 5d": 32, "Rh 4d": 21, "Ba 5d": 3, "the rest": 2}, "shares_of_the_lowest_empty_state_percent": {"Ir 5d": 45, "O 2p": 38, "Rh 4d": 10, "Ba 5d": 4, "the rest": 4}, "other_spins_edge_below_the_valence_band_top_eV": 0.06, "other_spins_edge_above_the_conduction_band_bottom_eV": 0.37, "top_and_bottom_have_opposite_spins": false}, "structure": {"cell": {"a": 5.778, "b": 13.245, "c": 13.234}, "sites": [["Ba", "4a", 0, 0.0051, 0], ["Ba", "4a", 0, 0.2113, 0.2392], ["Ba", "4a", 0, 0.2894, 0.5194], ["Ba", "4a", 0, 0.4917, 0.7603], ["Rh", "4a", 0, 0.3724, 0.03], ["Ir", "4a", 0, 0.13, 0.7329], ["Ir", "4a", 0, 0.2495, 0.8807], ["O", "4a", 0, 0.0173, 0.2208], ["O", "4a", 0, 0.2106, 0.0275], ["O", "4a", 0, 0.2896, 0.7319], ["O", "4a", 0, 0.4795, 0.5421], ["O", "8b", 0.229, 0.1365, 0.848], ["O", "8b", 0.2286, 0.3602, 0.9136], ["O", "8b", 0.2456, 0.1427, 0.6329]], "relaxed_in": "r²SCAN", "starting_structure": "a guess, made by putting other elements into another crystal's structure, and relaxing or resizing it with learned potentials"}, "ground_state": {"method": "r²SCAN", "program": "our DFT code", "energy_above_hull_meV_per_atom": 0, "magnetic_order": "ferromagnetic", "kind_of_order_is_decided_in_this_method": false}, "notes_on_the_results": {"notes": ["The highest energy at which Ba 5p holds most of the states is −11.49 eV, and the next band begins 3.65 eV above that.", "The remaining notes are on the crystal's structure and ground state.", "The crystal's relaxation began in space group Cc with 34 atoms in the primitive cell, and ended within 0.03 Å of the higher symmetry of space group Cmc2_1.", "The magnetic order is undecided, since the lowest states are too close to rank with confidence.", "Without a U, the gap in r²SCAN of a compound with moments on an open d shell can be several times too narrow."]}, "run_times": {"this_property": ["Our DFT code, r²SCAN single point with density of states, 2 runs (34 atoms, 108 k-points, 605-point k-mesh for the density of states, spin-polarised): 16 to 21 min each on 16 vCPUs (AMD EPYC).", "Of these, the runs added for the analysis of the shells (methods run: r²SCAN) used 4.4 vCPU-hours.", "Of these, the runs added for the analysis of the band edges (methods run: r²SCAN) used 5.5 vCPU-hours.", "A calculation may also rest on runs that weren't added for it."]}}